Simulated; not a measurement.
{"property": "structure and energy of a dislocation's core", "host": "GaP", "host_structure": "zinc-blende", "dislocation": "perfect 60° dislocation", "burgers_vector": "1/2⟨110⟩, 3.86 Å long", "line": "⟨110⟩", "glide_plane": "{111}", "form": "first core: shuffle set, reconstructed, split or spread over 6 Å; second core: another bonding, which relaxed from the start 'shuffle set, reconstructed', split or spread over 6 Å", "series": "The perfect 60° dislocation by host and by form, and the dislocations of GaP.", "cell": "A periodic cell of 288 atoms, 7.7 Å long along the line, has two straight dislocations of opposite sign. Each lies 18 Å from the nearest other, and the cell was strained to cancel its mean stress, except along the line. They were begun undissociated, and the cell is too small for widely split partials. The two cores are chemically unlike, and can carry opposite charges, which shifts each one's electrostatic potential.", "method": "Plane-wave PAW DFT, at 0 K, with no vibrations or spin–orbit coupling. Every run has a cutoff of 330 eV (the middle of its fade, and below the program's default for many elements) and Gaussian smearing of 0.01 eV. r²SCAN relaxed the structures, at its own lattice. The values in HSE06 and a dielectric-dependent r²SCAN hybrid (10.7% exact exchange, which is 1/ε∞ in r²SCAN) are single points on those. Each supercell's energy follows the DFT code's search for lower electronic states, magnetic ones included. Forces are under 0.005 eV/Å on a 1×1×2 k-mesh that is shifted by a quarter step. The final energies and bands are on Γ-centred meshes, of 1×1×6 in r²SCAN, and 1×1×4 in HSE06 and the dielectric-dependent r²SCAN hybrid.", "search": "Classical potentials, fitted to other crystals of this sort or to this one, relaxed 9527 starts from elasticity, some after heating. DFT relaxed 4 of their low or well-known forms. The learned potential PET-MAD then relaxed 320 random leaps from the lowest, and DFT relaxed 2 of its other forms. Only neutral, stoichiometric cells of this period were tried.", "definition": "Energies are for each Å of one dislocation, as the mean of the two. The excess is over the same atoms in the perfect crystal, and depends on this cell. The core's energy is that less the array's anisotropic elastic energy, such that a lone dipole of width d along x has 2 E_core + 2 K ln(d/b). So it depends on the choice of b as the core's radius. The excess volume is the cell's over the crystal's for the same atoms, at the crystal's length along the line. Forms are compared by the core's energy, with r²SCAN's elastic energies in every method.", "known_errors": "This kind of calculation missed its check against measurements. Only 4 of 11 HSE06 level depths were within a factor of 1.5 (median error 61%), and those of partials in CdTe, ZnSe and GaN, which charge each other in these cells, were 680–850% too deep. r²SCAN matched 9 of 11 imaged forms, no better than guessing, missing AlN's edge and GaN's mixed core. Two spacings in CdTe were 1% and 11% too wide. Energies and bond lengths are unchecked. For the lowest forms of 12 partials and Lomer dislocations, a cell with 1.8 times the atoms changed the core's energy by 0.005 eV/Å (2%) on average, and the array's HSE06 gap by 0.05 eV (5%). Split and metallic cores can change several times as much. In 19 random cases, twice as many leaps from another seed found a lower form twice, by up to 0.015 eV/Å (4%), and once missed the first search's, by 0.07 eV/Å (12%). In 58 tests of r²SCAN, PBEsol and RPBE on small cells, these settings gave forces within 0.5% of those at 600 eV with the default cores.", "doubts": ["Some of these results are doubtful; see the notes after them."], "excess_energy_eV_per_ang": {"r²SCAN": 1.271, "HSE06": 1.284, "dielectric-dependent r²SCAN hybrid": 1.319}, "agreement": "They span 0.048 eV/Å, or 4% of their mean size.", "in_r²SCAN": {"core_energy_eV_per_ang": 0.531, "elastic_energy_eV_per_ang": 0.74, "prefactor_K_eV_per_ang": 0.518, "excess_volume_ang3_per_ang": 0.6, "crystal": {"lattice_ang": {"a": 5.452}, "stiffness_GPa": {"C11": 142, "C12": 61, "C44": 73}}}, "forms": {"energy_over_r²SCAN's_lowest_form_eV_per_ang": {"glide set, with a 5/7 ring and a single period (rings as seen along the line)": {"r²SCAN": 0.0, "HSE06": 0.0, "dielectric-dependent r²SCAN hybrid": 0.0}, "Ga core: glide set, with a 5/7 ring and a single period; P core: another bonding, which relaxed from the start 'glide set, with a 5/7 ring and its core atoms paired along the line' (rings as seen along the line)": {"r²SCAN": 0.032, "HSE06": 0.03, "dielectric-dependent r²SCAN hybrid": 0.034}, "first core: shuffle set, reconstructed, split or spread over 6 Å; second core: another bonding, which relaxed from the start 'shuffle set, reconstructed', split or spread over 6 Å": {"r²SCAN": 0.171, "HSE06": 0.185, "dielectric-dependent r²SCAN hybrid": 0.187}}, "agreement": "No method puts another form more than 0.005 eV/Å below r²SCAN's lowest.", "starts_that_gave_no_form_of_their_own": {"shuffle set, with a fivefold column": "The two dislocations glided towards each other."}}, "Kohn_Sham_levels": {"about": "In eV above the perfect crystal's valence edge, as the potential at the atoms farthest from the cores places it, and at the mesh's k-points. Each lowest_empty_level includes any fall that r²SCAN finds on a mesh with 3×3 points across the line, which catches valleys away from Γ. They include the shifts from the array's strain. Where has_gap is false, bands overlap or are partly filled. bands has up to four filled and four empty ones that reach into the gap (in a magnetic cell each is one spin's), each as its lowest and highest level, its filling, and at its end nearest mid-gap its shares within 2.3 bonds of the first core and the second core (where an even spread gives 0.12).", "r²SCAN": {"crystal's_gap": 1.85, "highest_filled_level": 0.32, "lowest_empty_level": 0.45, "has_gap": true, "sum_of_the_moments'_sizes_muB": 0.58}, "HSE06": {"crystal's_gap": 2.23, "highest_filled_level": 0.41, "lowest_empty_level": 0.79, "has_gap": true, "sum_of_the_moments'_sizes_muB": 1.0, "bands": [[0.1, 0.28, 1.0, 0.77, 0.04], [0.11, 0.29, 1.0, 0.79, 0.01], [0.32, 0.41, 1.0, 0.0, 0.76], [0.32, 0.41, 1.0, 0.0, 0.76], [0.79, 0.87, 0.0, 0.84, 0.0], [0.79, 0.87, 0.0, 0.85, 0.0], [1.8, 2.07, 0.0, 0.04, 0.13], [1.8, 2.07, 0.0, 0.04, 0.13]]}, "dielectric-dependent r²SCAN hybrid": {"crystal's_gap": 2.35, "highest_filled_level": 0.38, "lowest_empty_level": 0.9, "has_gap": true, "sum_of_the_moments'_sizes_muB": 1.03}}, "structure_in_r²SCAN": {"about": "z is along the line, and y normal to {111}. The atoms nearest to a core are given as element, x, y and z in Å from its middle, and Löwdin charge in e (less the cell's mean). Atoms count as bonded within 1.2 times the crystal's bond, and like ones that share no unlike neighbour within 1.22 times their covalent radii's sum and 1.4 bonds (1.5 if both lack a neighbour).", "cell_ang": [[18.25, -18.86, -0.9], [21.95, 18.86, 0.64], [0.0, 0.0, 7.71]], "first core": {"period_ang": 3.86, "in_7.71_ang_of_line": {"rings_of_3_4_5_or_7_atoms": {"5": 10, "7": 4}, "atoms_without_their_four_usual_neighbours": {"Ga bonded to 1 Ga and 3 P": 2, "Ga bonded to 1 Ga and 4 P": 2, "P bonded to 3 Ga and 1 P": 4}}, "shortest_and_longest_bonds_ang": {"Ga–P": [2.29, 2.75], "P–P": [2.2, 2.2], "Ga–Ga": [2.54, 2.54]}, "least_and_greatest_bond_angle_deg": [79, 159], "least_and_greatest_Voronoi_volume_percent_over_the_crystal's": [-6.9, 12.3], "electron's_potential_energy_around_it_over_the_far_atoms'_eV": -0.03, "atoms": ["P -0.02 -0.84 6.18 0.00", "P -0.02 -0.84 2.32 -0.01", "Ga -0.50 0.79 4.11 0.01", "Ga -0.51 0.79 0.26 0.01", "Ga 1.78 1.60 4.86 0.04", "Ga 1.78 1.61 1.00 0.04", "Ga 2.23 -1.51 6.57 0.09", "Ga 2.23 -1.51 2.72 0.09", "P -2.84 0.49 4.12 -0.09", "P -2.84 0.49 0.26 -0.09", "P -1.49 -2.47 6.21 0.00", "P -1.49 -2.47 2.35 0.00", "P 2.79 0.75 6.77 -0.08", "P 2.79 0.74 2.91 -0.08", "Ga -2.75 -1.84 4.25 0.09", "Ga -2.76 -1.85 0.39 0.09", "P -1.03 3.38 7.25 -0.12", "P -1.03 3.39 3.40 -0.12", "P 3.08 -2.56 4.65 -0.11", "P 3.09 -2.56 0.79 -0.11", "Ga -3.99 1.28 5.99 0.11", "Ga -3.99 1.27 2.14 0.11", "P 2.08 3.87 5.11 -0.10", "P 2.08 3.87 1.26 -0.10"]}, "second core": {"period_ang": 7.71, "in_7.71_ang_of_line": {"rings_of_3_4_5_or_7_atoms": {"5": 5, "7": 2}, "atoms_without_their_four_usual_neighbours": {"Ga bonded to 1 Ga and 3 P": 4, "Ga bonded to 3 P": 1, "P bonded to 3 Ga": 1, "P bonded to 3 Ga and 1 P": 2}}, "shortest_and_longest_bonds_ang": {"Ga–P": [2.26, 2.57], "P–P": [2.25, 2.25], "Ga–Ga": [2.46, 2.57]}, "least_and_greatest_bond_angle_deg": [87, 148], "least_and_greatest_Voronoi_volume_percent_over_the_crystal's": [-9.2, 13.8], "electron's_potential_energy_around_it_over_the_far_atoms'_eV": 0.09, "atoms": ["Ga 1.07 -0.23 5.43 0.06", "P -0.83 0.98 0.82 -0.21", "P -1.04 0.81 4.75 -0.12", "Ga 1.43 -0.90 2.19 0.01", "Ga -1.54 -1.20 0.67 0.07", "P 0.06 -2.00 6.77 0.00", "P -0.62 -2.10 2.58 -0.10", "Ga -1.83 -1.26 4.30 0.20", "Ga -1.86 1.79 2.74 0.11", "Ga -1.96 1.79 6.72 0.11", "Ga 2.58 1.37 1.85 0.06", "P 1.96 -2.18 0.25 0.01", "P 2.26 -1.93 4.14 -0.12", "Ga 2.71 1.59 5.64 0.02", "P 3.93 1.04 7.61 -0.09", "P 4.04 1.10 3.75 -0.11", "P -3.74 -2.04 0.71 -0.09", "Ga 4.17 -1.28 7.58 0.11", "Ga -0.66 -4.31 6.31 0.09", "P -1.40 4.14 3.04 -0.12", "P -4.22 1.12 2.82 -0.11", "P -1.41 4.15 6.86 -0.12", "P -3.89 -2.13 4.65 -0.09", "P -4.29 1.13 6.66 -0.11", "P 2.19 3.88 1.45 -0.10"]}}, "notes_on_the_results": {"doubts": ["A core is split or spread over 6 Å, so its parts lie nearer to the other dislocation than its middle does, and its energy depends on this cell more than a compact one's."]}, "run_times": ["r²SCAN relaxations of a clean dipole's atoms and cell, in the DFT code, 5 runs (288 atoms): 1,134 to 1,415 s each on 16 vCPUs (AMD EPYC).", "r²SCAN band edges of a clean dipole, in the DFT code, 2 runs (288 atoms): 97 to 157 s each on 16 vCPUs (AMD EPYC).", "r²SCAN band edges of a clean dipole, in the DFT code (288 atoms): 39 s on one H200.", "r²SCAN single point of a clean dipole, with a search for lower electronic states, in the DFT code (288 atoms): 56 s on one H200.", "HSE06 single point of a clean dipole, with a search for lower electronic states, in the DFT code (288 atoms): 185 s on one H200.", "dielectric-dependent r²SCAN hybrid single point of a clean dipole, with a search for lower electronic states, in the DFT code (288 atoms): 283 s on one H100.", "a search for other forms of the cores, with the learned potential PET-MAD, 2 runs (288 atoms): 783 to 865 s each on 16 vCPUs (AMD EPYC).", "r²SCAN single point of the perfect supercell, with a search for lower electronic states, in the DFT code (288 atoms): 22 s on one H200.", "HSE06 single point of the perfect supercell, with a search for lower electronic states, in the DFT code (288 atoms): 38 s on one H100.", "dielectric-dependent r²SCAN hybrid single point of the perfect supercell, with a search for lower electronic states, in the DFT code (288 atoms): 58 s on one H200."]}